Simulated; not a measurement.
{"series": "Ordered monolayers: R–SO₃H → RSO₃* + H*; bare AlN(10-10); 4.32 molecules per nm²", "what_changes": "the tail", "about": "These values are gathered from the members' own records, and the series may have further members that aren't given here. A pair of members is compared in the methods that have both. The methods disagree on it if two put it in opposite orders, each by more than any stated margin, and it's otherwise too close to tell if one is within that margin. Signs are counted likewise. A percentage is null where the mean size is within the margin. Agreement between methods doesn't show that they're right.", "quantities": [{"quantity": "the energy of the equation, per molecule, in eV", "methods_and_checks": ["Plane-wave PAW DFT in VASP 6.6.1, at 0 K with no vibrations. rev-vdW-DF2 relaxed the structures, and r²SCAN+rVV10, optB88-vdW and BEEF-vdW are single points on those. These calculations missed our marks against measured monolayers, as their changes of work function are off by 69 to 87%, mostly too negative, and their energies are unchecked. A second, harder search of 55 random layers found a packing over 0.1 eV lower for 3 of them, by up to 0.3 eV (16%). It moved their changes of work function, which depend strongly on the packing, by about 0.14 eV (12%) on average, and by up to 1.6 eV."], "members": [{"member": "R = butyl", "rev-vdW-DF2": -4.59, "r²SCAN+rVV10": -4.9, "optB88-vdW": -4.89, "BEEF-vdW": -4.31}, {"member": "R = phenyl", "rev-vdW-DF2": -4.58, "r²SCAN+rVV10": -4.91, "optB88-vdW": -4.9, "BEEF-vdW": -4.29}, {"member": "R = octyl", "rev-vdW-DF2": -4.9, "r²SCAN+rVV10": -5.22, "optB88-vdW": -5.35, "BEEF-vdW": -4.58}, {"member": "R = dodecyl", "rev-vdW-DF2": -5.23, "r²SCAN+rVV10": -5.55, "optB88-vdW": -5.82, "BEEF-vdW": -4.84}, {"member": "R = octadecyl", "rev-vdW-DF2": -5.77, "r²SCAN+rVV10": -6.09, "optB88-vdW": -6.58, "BEEF-vdW": -5.2}], "agreement": {"margin": 0.1, "all methods": {"on_each_member's_sign": {"agree": 5, "disagree": 0}, "on_each_pair's_order": {"agree": 9, "disagree": 0, "too_close_to_tell": 1}}, "r²SCAN+rVV10 against rev-vdW-DF2": {"on_each_member's_sign": {"agree": 5, "disagree": 0}, "on_each_pair's_order": {"agree": 9, "disagree": 0, "too_close_to_tell": 1}, "mean_difference": -0.32, "mean_absolute_difference_as_percent_of_the_mean_size": 6.4, "mean_absolute_difference_in_changes_between_members_as_percent_of_their_mean_size": 1.3}, "optB88-vdW against rev-vdW-DF2": {"on_each_member's_sign": {"agree": 5, "disagree": 0}, "on_each_pair's_order": {"agree": 9, "disagree": 0, "too_close_to_tell": 1}, "mean_difference": -0.494, "mean_absolute_difference_as_percent_of_the_mean_size": 9.9, "mean_absolute_difference_in_changes_between_members_as_percent_of_their_mean_size": 42.7}, "BEEF-vdW against rev-vdW-DF2": {"on_each_member's_sign": {"agree": 5, "disagree": 0}, "on_each_pair's_order": {"agree": 9, "disagree": 0, "too_close_to_tell": 1}, "mean_difference": 0.37, "mean_absolute_difference_as_percent_of_the_mean_size": 7.4, "mean_absolute_difference_in_changes_between_members_as_percent_of_their_mean_size": 22.5}}}, {"quantity": "the change of work function, in eV", "methods_and_checks": ["Plane-wave PAW DFT in VASP 6.6.1, at 0 K with no vibrations. rev-vdW-DF2 relaxed the structures, and r²SCAN+rVV10, optB88-vdW and BEEF-vdW are single points on those. These calculations missed our marks against measured monolayers, as their changes of work function are off by 69 to 87%, mostly too negative, and their energies are unchecked. A second, harder search of 55 random layers found a packing over 0.1 eV lower for 3 of them, by up to 0.3 eV (16%). It moved their changes of work function, which depend strongly on the packing, by about 0.14 eV (12%) on average, and by up to 1.6 eV."], "members": [{"member": "R = butyl", "rev-vdW-DF2": -0.25, "r²SCAN+rVV10": -0.18, "optB88-vdW": -0.24, "BEEF-vdW": -0.11}, {"member": "R = phenyl", "rev-vdW-DF2": -1.44, "r²SCAN+rVV10": -1.4, "optB88-vdW": -1.44, "BEEF-vdW": -1.3}, {"member": "R = octyl", "rev-vdW-DF2": -0.66, "r²SCAN+rVV10": -0.59, "optB88-vdW": -0.65, "BEEF-vdW": -0.53}, {"member": "R = dodecyl", "rev-vdW-DF2": -0.61, "r²SCAN+rVV10": -0.55, "optB88-vdW": -0.61, "BEEF-vdW": -0.48}, {"member": "R = octadecyl", "rev-vdW-DF2": -0.74, "r²SCAN+rVV10": -0.68, "optB88-vdW": -0.73, "BEEF-vdW": -0.61}], "agreement": {"margin": 0.3, "all methods": {"on_each_member's_sign": {"agree": 4, "disagree": 0, "too_close_to_tell": 1}, "on_each_pair's_order": {"agree": 7, "disagree": 0, "too_close_to_tell": 3}}, "r²SCAN+rVV10 against rev-vdW-DF2": {"on_each_member's_sign": {"agree": 4, "disagree": 0, "too_close_to_tell": 1}, "on_each_pair's_order": {"agree": 7, "disagree": 0, "too_close_to_tell": 3}, "mean_difference": 0.06, "mean_absolute_difference_as_percent_of_the_mean_size": 8.1, "mean_absolute_difference_in_changes_between_members_as_percent_of_their_mean_size": 2.8}, "optB88-vdW against rev-vdW-DF2": {"on_each_member's_sign": {"agree": 4, "disagree": 0, "too_close_to_tell": 1}, "on_each_pair's_order": {"agree": 7, "disagree": 0, "too_close_to_tell": 3}, "mean_difference": 0.006, "mean_absolute_difference_as_percent_of_the_mean_size": 0.8, "mean_absolute_difference_in_changes_between_members_as_percent_of_their_mean_size": 1.2}, "BEEF-vdW against rev-vdW-DF2": {"on_each_member's_sign": {"agree": 4, "disagree": 0, "too_close_to_tell": 1}, "on_each_pair's_order": {"agree": 7, "disagree": 0, "too_close_to_tell": 3}, "mean_difference": 0.134, "mean_absolute_difference_as_percent_of_the_mean_size": 18.1, "mean_absolute_difference_in_changes_between_members_as_percent_of_their_mean_size": 1.2}}}]}